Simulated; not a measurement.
{"series": "Reactions of MoF5 in the gas: insertion at Mo–F", "what_changes": "the other molecule", "about": "These values are gathered from the members' own records, and the series may have further members that aren't given here. A pair of members is compared in the methods that have both. The methods disagree on it if two put it in opposite orders, each by more than any stated margin, and it's otherwise too close to tell if one is within that margin. Signs are counted likewise. A percentage is null where the mean size is within the margin. Agreement between methods doesn't show that they're right.", "quantities": [{"quantity": "the reaction's enthalpy at 298 K, in kJ/mol", "methods_and_checks": ["Single points in def2-TZVPD in PySCF, on ωB97X-D3(BJ) structures (or in a few cases ωB97X-V's) that the learned potential OrbMol-v2 proposed, with harmonic thermal terms. Each is one reaction of free molecules in the gas, which was listed by rule, and the pair may react faster in another way. Against measurements on small molecules, ωB97M-V missed three of our five marks. Its reaction enthalpies are off by 7 kJ/mol on average (8%) in 27 cases with no transition metal, which passed, and by 20 (24%) in 14 with one, which missed. Its 16 rates of abstraction are off threefold on average, which passed. Its 12 other rates are off twentyfold, and their changes between like cases by 106%, which missed. The worst are its only two of transition metals: Ti(NMe2)4 with NH3 is ten million times too slow, for no known reason, and Fe(CO)4 with H2, which changes spin, 20,000 times too fast. Its 20 activation energies are off by 7 kJ/mol (42%), which missed. In that order CCSD(T), which lacks that Ti case, is off by 6%, 16%, elevenfold, eightfold and 21%. Four more cases have no calculated rate. Nearly all the rates are of silanes and germanes, and none is of Mo, W, Ru, Rh or Ir, nor of an exchange between centres, a silylation, an addition to an oxo or a transfer of O."], "members": [{"member": "MoF5 + SiCl2 → Mo(SiCl2F)F4", "note": "Its own record has doubts.", "ωB97M-V": -194.2, "PW6B95-D3(BJ)": -199.2, "PBE0-D3(BJ)": -206.6, "r²SCAN-D4": -205.9}, {"member": "MoF5 + SiF2 → Mo(SiF3)F4", "note": "Its own record has doubts.", "ωB97M-V": -182.2, "PW6B95-D3(BJ)": -189.5, "PBE0-D3(BJ)": -198.1, "r²SCAN-D4": -200.8}, {"member": "MoF5 + SiH2 → Mo(SiH2F)F4", "note": "Its own record has doubts.", "ωB97M-V": -279.2, "PW6B95-D3(BJ)": -288.4, "PBE0-D3(BJ)": -291.7, "r²SCAN-D4": -290.1}], "agreement": {"margin": 4.0, "all methods": {"on_each_member's_sign": {"agree": 3, "disagree": 0}, "on_each_pair's_order": {"agree": 3, "disagree": 0}}, "PW6B95-D3(BJ) against ωB97M-V": {"on_each_member's_sign": {"agree": 3, "disagree": 0}, "on_each_pair's_order": {"agree": 3, "disagree": 0}, "mean_difference": -7.17, "mean_absolute_difference_as_percent_of_the_mean_size": 3.3, "mean_absolute_difference_in_changes_between_members_as_percent_of_their_mean_size": 4.3}, "PBE0-D3(BJ) against ωB97M-V": {"on_each_member's_sign": {"agree": 3, "disagree": 0}, "on_each_pair's_order": {"agree": 3, "disagree": 0}, "mean_difference": -13.6, "mean_absolute_difference_as_percent_of_the_mean_size": 6.2, "mean_absolute_difference_in_changes_between_members_as_percent_of_their_mean_size": 3.6}, "r²SCAN-D4 against ωB97M-V": {"on_each_member's_sign": {"agree": 3, "disagree": 0}, "on_each_pair's_order": {"agree": 3, "disagree": 0}, "mean_difference": -13.7, "mean_absolute_difference_as_percent_of_the_mean_size": 6.3, "mean_absolute_difference_in_changes_between_members_as_percent_of_their_mean_size": 7.9}}}]}